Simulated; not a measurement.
{"reaction": "TiF4 + SiHCl3 → Ti(SiCl3)F3 + HF", "what": "Silylation in the gas: the SiCl3 of SiHCl3 takes the place of F on Ti, and that leaves with its H.", "about": "One reaction of two uncharged molecules in the gas. The first is a precursor for atomic layer or chemical vapour deposition, a fragment of one or the product of its earlier exchanges, and the other a co-reactant, etchant, by-product or radical that it may meet. Such reactions run where doses overlap, and are only analogues of those on a surface. The reaction was listed by rule, so the same pair may react faster in another way, and its molecules may never have been made. Each is taken as a monomer, though some, such as BH3 and many of Al's, dimerise. Formulas show which atoms are joined, and no multiple bonds.", "method": {"program": "PySCF 2.15.1, in Gaussian basis sets with density fitting. Elements beyond Kr have scalar-relativistic core potentials, and lighter ones no relativity.", "search": "The learned potential OrbMol-v2 searched each molecule's shapes, conformers and spins. It sought the path from random guesses with the bonds half made, and by drawing the free molecules together, and followed each saddle down on both sides. Isomers of one complex are taken to interconvert freely.", "structures": "The lowest few forms of each molecule and the lowest path's saddles were relaxed in ωB97X-D3(BJ), in def2-TZVP with def2-SVP on C and H. So were that path's intermediates, and the reactants' complex and the deepest one where the potential binds them by over 34 kJ/mol, in one whole spin. That functional also gave the harmonic vibrations (by finite differences), the dipoles, the Mayer bond orders and the Hirshfeld charges, whose free atoms are spherical, spin-restricted Hartree–Fock ones.", "energies": "Single points on those structures in def2-TZVPD, with no counterpoise correction. ωB97M-V is the main method, and each molecule has the spin that is lowest in it. Open shells are unrestricted, and so is a singlet saddle, pair's complex or molecule with a partly filled d shell, where ωB97X-D3(BJ) finds that lower. Those states were tested for stability only in that functional, from which the others start. The d⁰ molecules of Cr, Ru and Os were tested too, unless a doubt says otherwise, but are taken as open shells only where all four functionals prefer that by 8 kJ/mol or more, since exact exchange favours it. Other singlet molecules are restricted and untested. r²SCAN has no exact exchange, and usually puts barriers too low. Spin–orbit coupling is left out, but for the levels of free O, OH and halogen atoms, which are from separate first-order PBE0 runs in our DFT code.", "CCSD(T)": "On restricted Hartree–Fock orbitals with a frozen core, in def2-TZVPP, plus MP2's change on going to def2-QZVPP. It isn't extrapolated to a complete basis. Transition metals' outer s and p shells, and the d shells of Ga to Br and In to I, are correlated in these valence bases with no counterpoise correction, which overbinds their saddles and complexes (by up to 26 kJ/mol, or 39%, in a few tests in MP2).", "thermal_terms": "Ideal gases at 1 bar, of rigid rotors with unscaled harmonic vibrations, each in one conformer. The entropy of modes under about 100 cm⁻¹ is damped by Grimme's formula. All the methods share these terms.", "rates": "Transition-state theory from the free reactants over each saddle, with Eckart's tunnelling. That is in series with their meeting, as hard spheres 5 Å across, and with the products' parting, by detailed balance with such a meeting (or for a single product, with its falling apart at kT/h). They're forward rates, in the limit of high pressure, with any complex in a steady state. An error of 10 kJ/mol changes one eightfold at 300 °C. The shared entropies' error can be tenfold too, and isn't in the spread."}, "known_errors": ["Against measurements on small molecules, ωB97M-V missed three of our five marks. Its reaction enthalpies are off by 7 kJ/mol on average (8%) in 27 cases with no transition metal, which passed, and by 20 (24%) in 14 with one, which missed. Its 16 rates of abstraction are off threefold on average, which passed. Its 12 other rates are off twentyfold, and their changes between like cases by 106%, which missed. The worst are its only two of transition metals: Ti(NMe2)4 with NH3 is ten million times too slow, for no known reason, and Fe(CO)4 with H2, which changes spin, 20,000 times too fast. Its 20 activation energies are off by 7 kJ/mol (42%), which missed. In that order CCSD(T), which lacks that Ti case, is off by 6%, 16%, elevenfold, eightfold and 21%. Four more cases have no calculated rate. Nearly all the rates are of silanes and germanes, and none is of Mo, W, Ru, Rh or Ir, nor of an exchange between centres, a silylation, an addition to an oxo or a transfer of O.", "In 47 random cases with a rate, most of them small, a separate search from other random starts gave one over ten times higher in 1 (2%), by 300,000 times, and over ten times lower in 2.", "DFT refines only the potential's lowest saddle for a stage, unless that fails. "], "molecules": {"TiF4": {"spin": "singlet", "reacting_bonds": ["Ti–F 1.74 Å, order 0.98"], "dipole_D": 0.0, "symmetry_number": 12}, "SiHCl3": {"spin": "singlet", "reacting_bonds": ["H–Si 1.47 Å, order 0.94"], "dipole_D": 0.83, "symmetry_number": 3}, "Ti(SiCl3)F3": {"spin": "singlet", "reacting_bonds": ["Ti–Si 2.53 Å, order 0.92"], "dipole_D": 0.76, "symmetry_number": 3}, "HF": {"spin": "singlet", "reacting_bonds": ["H–F 0.93 Å, order 0.97"], "dipole_D": 1.9, "symmetry_number": 1}}, "reaction_enthalpy_at_298_K_kJ_mol": {"ωB97M-V": 193.0, "PW6B95-D3(BJ)": 186.7, "PBE0-D3(BJ)": 182.1, "r²SCAN-D4": 203.6, "CCSD(T)": 190.6, "range": "21.5 kJ/mol, 11% of their mean size", "signs": "agree"}, "of_which_zero_point_kJ_mol": -3.3, "reaction_entropy_at_298_K_J_mol_K": -0.9, "ωB97M-V_reaction_free_energy_at_1_bar_kJ_mol": {"100 °C": 194.5, "200 °C": 196.2, "300 °C": 197.9, "400 °C": 199.6}, "paths": [{"whole_spin": "singlet", "tries": 192, "path": "The lowest found. A lower one may exist.", "stages": [{"saddle_between": "the reactants' complex and the products' complex, by descents in DFT", "imaginary_mode_cm-1": "775i", "enthalpy_over_the_free_reactants_at_298_K_kJ_mol": {"ωB97M-V": 221.6, "PW6B95-D3(BJ)": 212.5, "PBE0-D3(BJ)": 200.6, "r²SCAN-D4": 199.0, "CCSD(T)": 220.5, "range": "22.6 kJ/mol, 11% of their mean size", "signs": "agree"}, "of_which_zero_point_kJ_mol": -4.4, "entropy_at_298_K_J_mol_K": -149.4, "parting": ["Ti–F 2.03 Å, order 0.45", "H–Si 1.88 Å, order 0.25"], "forming": ["Ti–Si 2.77 Å, order 0.64", "H–F 1.11 Å, order 0.50"], "other_bonds_between_the_two": ["Ti–H 1.96 Å, order 0.17"], "charge_on_the_first_reactants_atoms_e": -0.08, "structure_Å": "Ti 0.00 0.00 0.00; F 0.72 1.16 1.07; F -1.55 -0.32 0.75; F 0.75 -1.57 -0.03; F 1.09 0.64 -1.59; Cl -1.60 1.55 -3.76; Si -1.88 0.77 -1.89; H 0.00 0.73 -1.82; Cl -2.91 2.14 -0.79; Cl -2.94 -0.95 -2.08"}], "lowest_complexes_found": [{"what": "the products' complex", "enthalpy_over_the_free_reactants_at_298_K_kJ_mol": {"ωB97M-V": 156.3, "PW6B95-D3(BJ)": 151.7, "PBE0-D3(BJ)": 146.2, "r²SCAN-D4": 157.7, "range": "11.5 kJ/mol, 8% of their mean size", "signs": "agree"}, "entropy_at_298_K_J_mol_K": -136.0, "parting": ["Ti–F 2.26 Å, order 0.25", "H–Si 2.70 Å, order 0.00"], "forming": ["Ti–Si 2.57 Å, order 0.90", "H–F 0.96 Å, order 0.84"], "charge_on_the_first_reactants_atoms_e": -0.15}]}], "rates": {"°C": [100, 200, 300, 400], "log10_rate_constant_cm3_per_molecule_and_s": {"ωB97M-V": [-45.2, -38.7, -34.4, -31.3], "PW6B95-D3(BJ)": [-43.9, -37.7, -33.5, -30.6], "PBE0-D3(BJ)": [-42.3, -36.3, -32.4, -29.7], "r²SCAN-D4": [-42.2, -36.3, -32.4, -29.6], "CCSD(T)": [-45.0, -38.5, -34.2, -31.2], "range": [3.0, 2.4, 2.0, 1.7]}, "ωB97M-V_log10_chance_per_collision": [-35.7, -29.1, -24.9, -21.9], "ωB97M-V_limited_at_300_°C_by": "a saddle", "ωB97M-V_tunnelling_factor_at_the_highest_saddle": [1.5, 1.3, 1.2, 1.1]}, "run_times": ["search over shapes, conformers and spins, with the learned potential OrbMol-v2, 4 runs (2 to 8 atoms): 12 to 24 s each on 4 vCPUs (AMD EPYC).", "ωB97X-D3(BJ) relaxations and vibrations, and single points in four functionals, in PySCF, 3 runs (5 to 8 atoms): 83 to 423 s each on 8 vCPUs (AMD EPYC, Intel Xeon).", "ωB97X-D3(BJ) relaxations and vibrations, and single points in four functionals, in PySCF (2 atoms): 10 s on 4 vCPUs (AMD EPYC).", "search for a reaction's path, with the learned potential OrbMol-v2, 2 runs (10 atoms): 201 to 379 s each on 16 vCPUs (AMD EPYC).", "ωB97X-D3(BJ) saddle search and vibrations, and single points in four functionals, in PySCF (10 atoms): 1,401 s on 16 vCPUs (AMD EPYC).", "ωB97X-D3(BJ) relaxation of a complex, its vibrations, and single points in four functionals, in PySCF (10 atoms): 637 s on 16 vCPUs (AMD EPYC).", "CCSD(T) in a triple-zeta basis, and MP2 in that and a quadruple-zeta one, in PySCF (10 atoms): 3,478 s on 32 vCPUs (AMD EPYC).", "CCSD(T) in a triple-zeta basis, and MP2 in that and a quadruple-zeta one, in PySCF (5 atoms): 162 s on 8 vCPUs (AMD EPYC).", "CCSD(T) in a triple-zeta basis, and MP2 in that and a quadruple-zeta one, in PySCF, 2 runs (2 to 5 atoms): 4 to 143 s each on 4 vCPUs (AMD EPYC).", "CCSD(T) in a triple-zeta basis, and MP2 in that and a quadruple-zeta one, in PySCF (8 atoms): 2,067 s on 16 vCPUs (AMD EPYC)."]}